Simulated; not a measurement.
{"material": "Fd-3m Ge(110) on Pnma LaLuO₃(100)", "family": "junctions of semiconductors and insulators", "design": {"substrate": "LaLuO3", "film": "Ge", "fit": 1}, "method": "One abrupt interface between two stoichiometric slabs in vacuum, at 0 K, with the film strained to the substrate. Indices are on the axes of each space group's standard setting. Each crystal was relaxed beforehand in r²SCAN+rVV10 in VASP. The learned potential PET-MAD ranked its faces and endings, and with D3 chose the arrangement, and but for magnetic metals and some other magnets set the film's thinning and inner displacements and each slab's far face, which DFT holds as they are. r²SCAN+rVV10 in our DFT code (PAW, 480 eV, dipole correction) relaxed up to 6 Å on each side of the interface, and the same atoms of each slab alone, for up to three pairs of endings. The values are those of the pair with the highest work of separation less the cost of its two cuts, which is the potential's less what the bare slabs gain in DFT. Band edges are those of the unstrained bulk crystals in HSE06, plus any spin–orbit shift from r²SCAN in VASP, lined up by the atoms' potentials in each slab's middle, and followed to the interface along any field there.", "check_against_measurements": {"summary": "The valence offsets were compared with published measurements on 103 pairs, whatever face was measured, and the conduction offsets on 40, many of them derived from measured gaps. They were 0.91 and 0.93 eV off (root mean square). Half of the valence offsets were within 0.38 eV, but 19 missed by over 1 eV, and the worst by 3.9 eV. Sorted afterwards, those with a face that is said to be made neutral by a partly filled plane, or with a warning of a field, did no better than predicting no change, and those with a gap of over 6 eV were about 1.2 eV off. The work and the dipole are unchecked. About a fifth of the library was added after this comparison: most of its magnets, ordered alloys and semimetals, every crystal of over 24 atoms, and those with Pr, Nd or a noble gas.", "properties": {"valence offset": {"bar": "missed, with a mean error in a change of 0.92 eV, against a bar of 0.35 and 1.76 for predicting no change", "least_change_taken_as_resolved": "0.95 eV"}, "conduction offset": {"bar": "missed, with a mean error in a change of 0.70 eV, against a bar of 0.35 and 1.42 for predicting no change", "least_change_taken_as_resolved": "0.95 eV"}}}, "known_limit": "Where our DFT code holds a lanthanide's 4f shell in the core, it uses pslibrary's PAW files with an added f projector. That projector was set by agreement with VASP, so a repeat in VASP isn't wholly independent. Our DFT code often warns that a k-mesh, which is shifted off Γ, lacks the crystal's symmetry. For 107 bulk crystals with that warning, the HSE06 gaps were within 0.1 eV of VASP's. Its effect on the slabs is untested.", "warnings": ["The 4f electrons of Lu are held in the core, as for a trivalent atom, by pslibrary's PAW files with an added f projector that was set by agreement with VASP.", "Nothing tests how far the two crystals would react in time, or whether this interface could be grown. Other faces, endings or oxygen contents can give very different values."], "substrate": {"formula": "LaLuO3", "space_group": "Pnma", "lattice_lengths_A": [5.956, 8.295, 5.778], "face": "(100)", "cells_in_the_ending": 1, "outer_planes_before_relaxing": "O₂, LaLu₂O at 1.0 Å, LaO at 1.5 Å, O₂ at 2.3 Å", "on_the_relaxed_bare_face": "each element's outermost atom lies at a depth of 0.0 Å for O, 0.7 Å for La and 0.9 Å for Lu", "hse06_gap_eV": 6.56, "r2scan_rvv10_gap_without_spin_orbit_coupling_eV": 5.11, "spin_orbit_coupling_included": true, "bare_ionisation_energy_eV": 6.6, "bare_electron_affinity_eV": 0.04}, "film": {"formula": "Ge", "space_group": "Fd-3m", "lattice_lengths_A": [5.658, 5.658, 5.658], "face": "(110)", "cells_in_the_ending": 1, "outer_planes_before_relaxing": "Ge₂, Ge₂ at 2.0 Å", "note": "The lattice lengths are the unstrained crystal's, and the bare levels the strained film's.", "hse06_gap_eV": 0.67, "r2scan_rvv10_gap_without_spin_orbit_coupling_eV": 0.44, "spin_orbit_coupling_included": true, "bare_ionisation_energy_eV": 4.8, "bare_electron_affinity_eV": 4.13}, "fit": "2 cells of Ge(110) on 1 of LaLuO₃(100), with [001] along [001], in 47.9 Å² and 118 atoms; the film is strained by +3.7% and +2.1% in the plane and −1.3% along its normal", "values": {"valence_offset_eV": 3.54, "conduction_offset_eV": -2.35, "work_of_separation_J_per_m2": 1.42, "shortest_distance_across_A": 1.88, "interface_dipole_eV": 1.74, "alignment": "straddling (type I), with the lower conduction edge in Ge and the higher valence edge in Ge"}, "standard_errors": {}, "definitions": {"valence_offset_eV": "The film's valence edge less the substrate's.", "conduction_offset_eV": "The film's conduction edge less the substrate's.", "work_of_separation_J_per_m2": "The energy to part the interface into two relaxed slabs, with the film still strained.", "shortest_distance_across_A": "The shortest distance between an atom of the substrate and one of the film.", "interface_dipole_eV": "How far joining raises the film's levels against the substrate's, from where a common vacuum level puts them."}, "search": ["the learned potential PET-MAD, with D3's dispersion, relaxed 32 placings, and has a work of separation of 1.49 J/m² for this one", "LaLuO₃ ends, before relaxing and in one cell of its face, in O₂, LaLu₂O at 1.0 Å, LaO at 1.5 Å, O₂ at 2.3 Å", "Ge ends, before relaxing and in one cell of its face, in Ge₂, Ge₂ at 2.0 Å", "the far face of Ge, away from the interface, is capped with hydrogen, which the count of atoms includes"], "other_endings": [], "bonding": "shortest distance across 1.88 Å (Ge–O, the film's atom first); contacts within 1.17 times their covalent radii and 0.7 Å of both atoms' shortest: Ge–O 4.2 per nm² at 1.88 Å, Ge–La 4.2 per nm² at 3.02–3.23 Å, Ge–Lu 4.2 per nm² at 3.39–3.47 Å", "structure": {"cell_A": [[5.778, 0.0, 0.0], [0.0, 8.295, 0.0], [0.0, 0.0, 56.0]], "symbols": "O O La O Lu Lu O La O O O O La O Lu Lu O La O O O O La O Lu Lu O La O O O O La O Lu Lu O La O O O O La O Lu Lu O La O O O O La O Lu Lu O La O O O O La O Lu Lu O La O O Ge Ge Ge Ge Ge Ge Ge Ge Ge Ge Ge Ge Ge Ge Ge Ge Ge Ge Ge Ge Ge Ge H H Ge Ge Ge Ge Ge Ge Ge Ge Ge Ge Ge Ge Ge Ge Ge Ge Ge Ge Ge Ge Ge Ge H H", "substrate_atoms": 70, "positions_from_the_learned_potential_A": [[3.69, 4.01, 6.85], [3.69, 0.13, 6.85], [2.97, 6.22, 7.49], [0.62, 2.07, 7.4], [5.63, 0.1, 7.75], [5.63, 4.05, 7.75], [5.24, 6.22, 7.9], [2.86, 2.08, 7.85], [1.67, 4.7, 8.89], [1.67, 7.74, 8.89], [4.71, 3.67, 9.57], [4.71, 0.48, 9.57], [0.13, 6.22, 10.34], [2.21, 2.07, 10.35], [2.87, 0.0, 10.65], [2.87, 4.14, 10.65], [3.55, 6.22, 10.91], [5.71, 2.07, 11.01], [1.13, 4.66, 11.86], [1.13, 7.78, 11.86], [4.02, 3.64, 12.49], [4.02, 0.51, 12.49], [2.81, 6.22, 13.37], [0.67, 2.07, 13.38], [0.0, 0.0, 13.66], [0.0, 4.15, 13.66], [5.1, 6.22, 13.94], [2.97, 2.07, 13.95], [1.76, 4.66, 14.84], [1.76, 7.78, 14.84], [4.65, 3.64, 15.47], [4.65, 0.51, 15.47], [0.08, 6.22, 16.35], [2.22, 2.07, 16.36], [2.89, 0.0, 16.64], [2.89, 4.15, 16.64], [3.56, 6.22, 16.92], [5.7, 2.07, 16.93], [1.13, 4.66, 17.82], [1.13, 7.78, 17.82], [4.02, 3.64, 18.44], [4.02, 0.51, 18.44], [2.81, 6.22, 19.33], [0.67, 2.07, 19.34], [0.0, 0.0, 19.62], [0.0, 4.15, 19.62], [5.1, 6.22, 19.9], [2.97, 2.07, 19.91], [1.76, 4.66, 20.79], [1.76, 7.78, 20.79], [4.64, 3.61, 21.4], [4.64, 0.54, 21.39], [0.06, 6.23, 22.49], [2.27, 2.08, 22.43], [2.9, 8.29, 22.54], [2.9, 4.16, 22.53], [3.49, 6.22, 22.81], [5.7, 2.07, 22.87], [1.22, 4.57, 23.84], [1.2, 7.91, 23.82], [4.07, 3.7, 24.38], [4.09, 0.47, 24.34], [2.92, 6.18, 25.2], [0.53, 2.08, 25.19], [0.02, 8.24, 25.59], [0.02, 4.22, 25.61], [5.24, 6.24, 25.05], [2.78, 2.06, 25.46], [1.99, 4.27, 26.6], [1.98, 8.04, 26.58], [4.11, 1.9, 47.87], [2.76, 8.13, 47.87], [1.25, 8.12, 45.94], [5.62, 1.9, 45.94], [4.14, 1.9, 43.97], [2.72, 8.12, 43.97], [1.25, 8.12, 41.99], [5.62, 1.89, 41.99], [4.14, 1.89, 40.02], [2.73, 8.12, 40.02], [1.25, 8.12, 38.04], [5.62, 1.89, 38.04], [4.14, 1.89, 36.07], [2.73, 8.12, 36.07], [1.25, 8.12, 34.09], [5.62, 1.89, 34.09], [4.14, 1.9, 32.12], [2.72, 8.12, 32.1], [1.25, 8.11, 30.13], [5.62, 1.89, 30.14], [4.34, 1.9, 28.06], [2.87, 8.08, 28.23], [4.97, 1.9, 49.15], [1.91, 8.12, 49.15], [4.11, 6.05, 47.87], [2.76, 3.98, 47.87], [1.25, 3.97, 45.94], [5.62, 6.05, 45.94], [4.14, 6.05, 43.97], [2.72, 3.97, 43.97], [1.25, 3.97, 41.99], [5.62, 6.04, 41.99], [4.14, 6.04, 40.02], [2.73, 3.97, 40.02], [1.25, 3.97, 38.04], [5.62, 6.04, 38.04], [4.14, 6.04, 36.07], [2.73, 3.97, 36.07], [1.25, 3.97, 34.09], [5.62, 6.04, 34.09], [4.12, 6.04, 32.14], [2.72, 3.97, 32.11], [1.23, 3.97, 30.15], [5.62, 6.05, 30.18], [4.42, 6.02, 28.09], [2.84, 4.07, 28.25], [4.97, 6.05, 49.15], [1.91, 3.98, 49.15]], "relaxed_positions_A": [[3.69, 4.01, 6.85], [3.69, 0.13, 6.85], [2.97, 6.22, 7.49], [0.62, 2.07, 7.4], [5.63, 0.1, 7.75], [5.63, 4.05, 7.75], [5.24, 6.22, 7.9], [2.86, 2.08, 7.85], [1.67, 4.7, 8.89], [1.67, 7.74, 8.89], [4.71, 3.67, 9.57], [4.71, 0.48, 9.57], [0.13, 6.22, 10.34], [2.21, 2.07, 10.35], [2.87, 0.0, 10.65], [2.87, 4.14, 10.65], [3.55, 6.22, 10.91], [5.71, 2.07, 11.01], [1.13, 4.66, 11.86], [1.13, 7.78, 11.86], [4.02, 3.64, 12.49], [4.02, 0.51, 12.49], [2.81, 6.22, 13.37], [0.67, 2.07, 13.38], [0.0, 0.0, 13.66], [0.0, 4.15, 13.66], [5.1, 6.22, 13.94], [2.97, 2.07, 13.95], [1.76, 4.66, 14.84], [1.76, 7.78, 14.84], [4.65, 3.64, 15.47], [4.65, 0.51, 15.47], [0.08, 6.22, 16.35], [2.22, 2.07, 16.36], [2.89, 0.0, 16.64], [2.89, 4.15, 16.64], [3.56, 6.22, 16.92], [5.7, 2.07, 16.93], [1.13, 4.66, 17.82], [1.13, 7.78, 17.82], [4.02, 3.64, 18.44], [4.02, 0.51, 18.44], [2.81, 6.22, 19.33], [0.67, 2.07, 19.34], [0.0, 0.0, 19.62], [0.0, 4.15, 19.62], [5.1, 6.22, 19.9], [2.97, 2.07, 19.91], [1.76, 4.66, 20.79], [1.76, 7.78, 20.79], [4.65, 3.63, 21.4], [4.65, 0.52, 21.39], [0.06, 6.23, 22.5], [2.28, 2.07, 22.42], [2.91, 8.28, 22.53], [2.91, 4.16, 22.53], [3.48, 6.22, 22.8], [5.71, 2.07, 22.86], [1.22, 4.55, 23.83], [1.21, 7.93, 23.81], [4.07, 3.72, 24.37], [4.08, 0.43, 24.35], [2.92, 6.19, 25.19], [0.5, 2.08, 25.18], [0.03, 8.24, 25.57], [0.03, 4.21, 25.59], [5.27, 6.23, 25.04], [2.77, 2.06, 25.45], [1.97, 4.27, 26.59], [1.97, 8.05, 26.57], [4.11, 1.91, 47.86], [2.76, 8.13, 47.86], [1.25, 8.13, 45.94], [5.62, 1.91, 45.93], [4.14, 1.9, 43.96], [2.72, 8.13, 43.96], [1.25, 8.12, 41.99], [5.61, 1.9, 41.99], [4.14, 1.9, 40.01], [2.73, 8.12, 40.01], [1.25, 8.12, 38.04], [5.61, 1.9, 38.04], [4.14, 1.9, 36.06], [2.73, 8.12, 36.06], [1.25, 8.12, 34.09], [5.61, 1.9, 34.09], [4.14, 1.9, 32.11], [2.72, 8.13, 32.1], [1.24, 8.12, 30.11], [5.6, 1.9, 30.13], [4.34, 1.91, 28.03], [2.86, 8.1, 28.23], [4.97, 1.91, 49.14], [1.91, 8.13, 49.14], [4.11, 6.06, 47.86], [2.76, 3.98, 47.86], [1.25, 3.98, 45.94], [5.62, 6.05, 45.93], [4.14, 6.05, 43.96], [2.72, 3.98, 43.96], [1.25, 3.98, 41.99], [5.61, 6.05, 41.99], [4.14, 6.05, 40.01], [2.73, 3.97, 40.01], [1.25, 3.98, 38.04], [5.61, 6.05, 38.04], [4.14, 6.05, 36.06], [2.73, 3.97, 36.06], [1.25, 3.98, 34.09], [5.61, 6.05, 34.09], [4.13, 6.05, 32.12], [2.72, 3.97, 32.1], [1.22, 3.98, 30.12], [5.61, 6.05, 30.17], [4.39, 6.03, 28.07], [2.84, 4.07, 28.25], [4.97, 6.06, 49.14], [1.91, 3.98, 49.14]], "largest_force_eV_per_A": 0.041}, "run_times": ["structure search with the learned potential PET-MAD and D3 (118 atoms): 234 s on 16 vCPUs (AMD EPYC).", "r²SCAN+rVV10 potentials and edges of a bulk crystal in our DFT code (20 atoms): 13 s on 16 vCPUs (AMD EPYC).", "HSE06 band edges of a bulk crystal in our DFT code (20 atoms): 108 s on 60 vCPUs (AMD EPYC).", "r²SCAN+rVV10 potentials and edges of a bulk crystal in our DFT code (2 atoms): 3 s on 16 vCPUs (AMD EPYC).", "HSE06 band edges of a bulk crystal in our DFT code (2 atoms): 4 s on 16 vCPUs (AMD EPYC).", "r²SCAN+rVV10 relaxation of a slab in our DFT code, 2 runs (70 to 118 atoms): 272 to 1,056 s each on 16 vCPUs (AMD EPYC, Intel Xeon).", "r²SCAN+rVV10 single point of a slab in our DFT code, 2 runs (70 to 118 atoms): 162 to 2,629 s each on 16 vCPUs (AMD EPYC, Intel Xeon).", "r²SCAN+rVV10 relaxation of a slab in our DFT code (48 atoms): 64 s on 16 vCPUs (Intel Xeon).", "r²SCAN+rVV10 single point of a slab in our DFT code (48 atoms): 42 s on 16 vCPUs (Intel Xeon)."]}